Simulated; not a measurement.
{"material": "Pnma BaH₂(001) on P-3m1 La₂O₃(0001)", "family": "junctions of semiconductors and insulators", "design": {"substrate": "La2O3", "film": "BaH2", "fit": 1}, "method": "One abrupt interface between two stoichiometric slabs in vacuum, at 0 K, with the film strained to the substrate. Indices are on the axes of each space group's standard setting. Each crystal was relaxed beforehand in r²SCAN+rVV10 in VASP. The learned potential PET-MAD ranked its faces and endings, and with D3 chose the arrangement, and but for magnetic metals and some other magnets set the film's thinning and inner displacements and each slab's far face, which DFT holds as they are. r²SCAN+rVV10 in our DFT code (PAW, 480 eV, dipole correction) relaxed up to 6 Å on each side of the interface, and the same atoms of each slab alone, for up to three pairs of endings. The values are those of the pair with the highest work of separation less the cost of its two cuts, which is the potential's less what the bare slabs gain in DFT. Band edges are those of the unstrained bulk crystals in HSE06, plus any spin–orbit shift, lined up by the atoms' potentials in each slab's middle, and followed to the interface along any field there. The spin–orbit shifts of La₂O₃ and BaH₂ are from r²SCAN in VASP.", "check_against_measurements": {"summary": "The valence offsets were compared with published measurements on 103 pairs, whatever face was measured, and the conduction offsets on 40, many of them derived from measured gaps. They were 0.91 and 0.93 eV off (root mean square). Half of the valence offsets were within 0.38 eV, but 19 missed by over 1 eV, and the worst by 3.9 eV. Sorted afterwards, those with a face that is said to be made neutral by a partly filled plane, or with a warning of a field, did no better than predicting no change, and those with a gap of over 6 eV were about 1.2 eV off. The work and the dipole are unchecked. About a fifth of the library was added after this comparison: most of its magnets, ordered alloys and semimetals, every crystal of over 24 atoms, and those with Pr, Nd or a noble gas.", "properties": {"valence offset": {"bar": "missed, with a mean error in a change of 0.92 eV, against a bar of 0.35 and 1.76 for predicting no change", "least_change_taken_as_resolved": "0.95 eV"}, "conduction offset": {"bar": "missed, with a mean error in a change of 0.70 eV, against a bar of 0.35 and 1.42 for predicting no change", "least_change_taken_as_resolved": "0.95 eV"}}}, "warnings": ["Nothing tests how far the two crystals would react in time, or whether this interface could be grown. Other faces, endings or oxygen contents can give very different values."], "caution": "Some of these results are doubtful; see the notes after them.", "substrate": {"formula": "La2O3", "space_group": "P-3m1", "lattice_lengths_A": [3.924, 3.924, 6.077], "face": "(0001)", "cells_in_the_ending": 1, "outer_planes_before_relaxing": "O, La at 0.7 Å, O at 2.1 Å", "on_the_relaxed_bare_face": "each element's outermost atom lies at a depth of 0.0 Å for O and 0.6 Å for La", "hse06_gap_eV": 5.27, "r2scan_rvv10_gap_without_spin_orbit_coupling_eV": 4.18, "spin_orbit_coupling_included": true, "bare_ionisation_energy_eV": 6.37, "bare_electron_affinity_eV": 1.09}, "film": {"formula": "BaH2", "space_group": "Pnma", "lattice_lengths_A": [6.746, 4.127, 7.827], "face": "(001)", "cells_in_the_ending": 1, "outer_planes_before_relaxing": "H, Ba at 0.5 Å, H at 0.9 Å, H at 2.0 Å", "on_the_relaxed_bare_face": "each element's outermost atom lies at a depth of 0.0 Å for H and 0.2 Å for Ba", "note": "The lattice lengths are the unstrained crystal's, and the bare levels the strained film's.", "hse06_gap_eV": 3.79, "r2scan_rvv10_gap_without_spin_orbit_coupling_eV": 3.29, "spin_orbit_coupling_included": true, "bare_ionisation_energy_eV": 4.28, "bare_electron_affinity_eV": 0.49}, "fit": "1 cell of BaH₂(001) on 2 of La₂O₃(0001), with [010] along [11-20], in 26.7 Å² and 60 atoms; the film is strained by +0.8% and −4.9% in the plane and +1.5% along its normal", "values": {"valence_offset_eV": 1.0, "conduction_offset_eV": -0.48, "work_of_separation_J_per_m2": 0.94, "shortest_distance_across_A": 2.56, "interface_dipole_eV": -1.09, "alignment": "straddling (type I), with the lower conduction edge in BaH₂ and the higher valence edge in BaH₂"}, "standard_errors": {}, "definitions": {"valence_offset_eV": "The film's valence edge less the substrate's.", "conduction_offset_eV": "The film's conduction edge less the substrate's.", "work_of_separation_J_per_m2": "The energy to part the interface into two relaxed slabs, with the film still strained.", "shortest_distance_across_A": "The shortest distance between an atom of the substrate and one of the film.", "interface_dipole_eV": "How far joining raises the film's levels against the substrate's, from where a common vacuum level puts them."}, "search": ["the learned potential PET-MAD, with D3's dispersion, relaxed 32 placings, and has a work of separation of 1.00 J/m² for this one", "La₂O₃ ends, before relaxing and in one cell of its face, in O, La at 0.7 Å, O at 2.1 Å", "BaH₂ ends, before relaxing and in one cell of its face, in H, Ba at 0.5 Å, H at 0.9 Å, H at 2.0 Å"], "other_endings": [], "bonding": "shortest distance across 2.56 Å (H–La, the film's atom first); contacts within 1.17 times their covalent radii and 0.7 Å of both atoms' shortest: H–La 7.5 per nm² at 2.56–2.59 Å, Ba–O 11.2 per nm² at 2.94–3.24 Å", "structure": {"cell_A": [[3.924, 0.0, 0.0], [0.0, 6.797, 0.0], [0.0, 0.0, 50.4]], "symbols": "O La O La O O La O La O O La O La O O La O La O O La O La O O La O La O H Ba H H Ba H H Ba H H Ba H H Ba H H Ba H H Ba H H Ba H H Ba H H Ba H", "substrate_atoms": 30, "positions_from_the_learned_potential_A": [[3.92, 2.26, 7.16], [1.96, 1.13, 7.79], [0.0, 0.01, 9.32], [3.92, 2.26, 10.82], [1.96, 1.13, 11.49], [-0.0, 2.27, 13.26], [1.96, 1.13, 13.91], [0.0, 0.0, 15.4], [-0.0, 2.27, 16.89], [1.96, 1.13, 17.55], [0.0, 2.23, 19.43], [1.96, 1.08, 19.97], [0.0, 6.64, 21.55], [0.0, 2.27, 22.77], [1.96, 1.24, 23.38], [1.96, 5.66, 7.16], [3.92, 4.53, 7.79], [1.96, 3.4, 9.32], [1.96, 5.66, 10.82], [0.0, 4.53, 11.49], [1.96, 5.66, 13.26], [3.92, 4.53, 13.91], [1.96, 3.4, 15.4], [1.96, 5.66, 16.89], [3.92, 4.53, 17.55], [1.96, 5.7, 19.28], [3.92, 4.57, 20.0], [1.96, 3.63, 21.52], [1.95, 5.71, 23.1], [3.92, 4.37, 23.88], [1.97, 1.36, 43.24], [0.01, 6.62, 43.12], [0.0, 4.08, 42.87], [1.97, 5.85, 41.68], [1.97, 3.25, 41.34], [0.0, 1.22, 40.83], [0.0, 4.66, 39.68], [1.97, 6.67, 39.23], [1.97, 2.47, 38.85], [0.0, 0.57, 37.74], [0.0, 3.15, 37.35], [1.96, 5.16, 36.9], [1.96, 1.76, 35.74], [0.0, 6.55, 35.28], [0.0, 3.97, 34.89], [1.96, 5.86, 33.76], [1.96, 3.28, 33.38], [0.0, 1.27, 32.92], [0.0, 4.67, 31.76], [1.96, 6.68, 31.31], [1.97, 2.46, 30.92], [0.0, 0.55, 29.8], [0.0, 3.16, 29.47], [1.96, 5.18, 28.95], [1.96, 1.74, 27.92], [0.0, 6.58, 27.27], [0.0, 4.02, 27.13], [1.96, 5.86, 25.64], [1.97, 3.23, 25.69], [0.0, 1.65, 25.33]], "relaxed_positions_A": [[3.92, 2.26, 7.16], [1.96, 1.13, 7.79], [0.0, 0.01, 9.32], [3.92, 2.26, 10.82], [1.96, 1.13, 11.49], [0.0, 2.27, 13.26], [1.96, 1.13, 13.91], [0.0, 0.0, 15.4], [0.0, 2.27, 16.89], [1.96, 1.13, 17.55], [0.0, 2.22, 19.45], [1.96, 1.07, 20.01], [0.0, 6.6, 21.49], [0.0, 2.3, 22.78], [1.96, 1.22, 23.22], [1.96, 5.66, 7.16], [3.92, 4.53, 7.79], [1.96, 3.4, 9.32], [1.96, 5.66, 10.82], [0.0, 4.53, 11.49], [1.96, 5.66, 13.26], [3.92, 4.53, 13.91], [1.96, 3.4, 15.4], [1.96, 5.66, 16.89], [3.92, 4.53, 17.55], [1.96, 5.7, 19.27], [3.92, 4.57, 20.01], [1.96, 3.66, 21.51], [1.96, 5.7, 23.09], [3.93, 4.39, 23.86], [1.97, 1.38, 43.31], [0.01, 6.63, 43.18], [0.0, 4.1, 42.94], [1.97, 5.87, 41.75], [1.97, 3.27, 41.41], [-0.0, 1.23, 40.89], [0.0, 4.67, 39.75], [1.96, 6.69, 39.3], [1.96, 2.48, 38.92], [0.0, 0.58, 37.81], [0.0, 3.17, 37.42], [1.96, 5.18, 36.96], [1.96, 1.78, 35.8], [0.0, 6.57, 35.35], [0.0, 3.98, 34.96], [1.96, 5.88, 33.83], [1.96, 3.29, 33.44], [0.0, 1.29, 32.99], [0.0, 4.68, 31.83], [1.96, 6.69, 31.38], [1.96, 2.48, 30.99], [0.0, 0.55, 29.84], [0.0, 3.17, 29.52], [1.96, 5.18, 28.96], [1.96, 1.74, 27.96], [0.0, 6.6, 27.32], [0.0, 4.04, 27.17], [1.96, 5.91, 25.64], [1.96, 3.26, 25.74], [0.0, 1.66, 25.28]], "largest_force_eV_per_A": 0.045}, "notes_on_the_results": {"warnings": ["The comparison with measurements had no search of the whole zone, and took every spin–orbit shift from r²SCAN, so it doesn't test how the edges of BaH₂ are found here."]}, "run_times": ["structure search with the learned potential PET-MAD and D3 (60 atoms): 82 s on 16 vCPUs (Intel Xeon).", "r²SCAN+rVV10 potentials and edges of a bulk crystal in our DFT code, 2 runs (5 to 12 atoms): 6 s each on 16 vCPUs (AMD EPYC).", "HSE06 band edges of a bulk crystal in our DFT code, 2 runs (5 to 12 atoms): 7 to 14 s each on 16 vCPUs (AMD EPYC, Intel Xeon).", "r²SCAN+rVV10 relaxation of a slab in our DFT code, 3 runs (30 to 60 atoms): 18 to 114 s each on 16 vCPUs (AMD EPYC, Intel Xeon).", "r²SCAN+rVV10 single point of a slab in our DFT code, 3 runs (30 to 60 atoms): 11 to 42 s each on 16 vCPUs (AMD EPYC).", "HSE06 band edges of La₂O₃, at listed points and over the zone, in our DFT code (5 atoms): 16 s on 16 vCPUs (Intel Xeon).", "HSE06 band edges of BaH₂, at listed points and over the zone, in our DFT code (12 atoms): 13 s on 16 vCPUs (Intel Xeon)."]}